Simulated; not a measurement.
{"material": "P-31m Ta₂N(10-10) on Pmc2₁ AlInN₂(010) [wurtzite (10-10)]", "family": "metals on semiconductors and insulators", "design": {"substrate": "AlInN2", "film": "Ta2N", "fit": 1}, "method": "One abrupt interface between two stoichiometric slabs in vacuum, at 0 K, with the film strained to the substrate. Indices are on the axes of each space group's standard setting. Each crystal was relaxed beforehand in r²SCAN+rVV10 in VASP. The learned potential PET-MAD ranked its faces and endings, and with D3 chose the arrangement, and but for magnetic metals and some other magnets set the film's thinning and inner displacements and each slab's far face, which DFT holds as they are. r²SCAN+rVV10 in our DFT code (PAW, 480 eV, dipole correction) relaxed up to 6 Å on each side of the interface, and the same atoms of each slab alone, for up to three pairs of endings. The values are those of the pair with the highest work of separation less the cost of its two cuts, which is the potential's less what the bare slabs gain in DFT. Band edges are those of the unstrained bulk crystals in HSE06, plus any spin–orbit shift from r²SCAN in VASP, lined up by the atoms' potentials in each slab's middle, and followed to the interface along any field there.", "check_against_measurements": {"summary": "The barriers were compared with published measurements on 249 pairs, whatever face was measured and with a pair's two barriers related by its measured gap, and were 0.45 eV off for electrons and 0.53 for holes (root mean square), with the largest misses on wide gaps. Their differences between two substrates under one metal beat predicting none, though for electrons only narrowly without the gaps of over 5 eV, but those between two metals on one substrate didn't: they were 0.44 eV off against 0.38, though 70% of those measured at 0.2 eV or more had the right sign. The works were compared with those of 62 pairs, mostly from liquid drops on ceramics or glass and then raised by 28% (the median by which the solid metals' calculated surface energies exceed their liquids' measured surface tensions), and were 0.76 J/m² too high on average, most of all on nitrides, SiC and diamond, and their differences were worse than predicting none (1.04 against 0.54 J/m²). The dipole is unchecked. Where two metals' barriers were calculated to differ by 0.65 eV or more, the measured difference was typically a third of that, so a ranking of metals is the calculation's, and may not hold in real contacts. The 25 electron barriers that were calculated at 0.6 eV or less, with 1.5 eV or more for holes, were 0.5 eV too low on average. About a fifth of the library was added after this comparison: most of its magnets, ordered alloys and semimetals, every crystal of over 24 atoms, and those with Pr, Nd or a noble gas. Eleven electron barriers with those metals, seven of them Cr's, were then 0.77 eV off, or 0.43 without Cr on BN, which was 2.2 eV too low. Three more were stopped unfinished.", "properties": {"electron barrier": {"bar": "missed, with an error in a change of substrate of 0.63 eV, against a bar of 0.40 and 1.31 for predicting no change", "least_change_taken_as_resolved": "0.65 eV"}, "hole barrier": {"bar": "missed, with an error in a change of substrate of 0.80 eV, against a bar of 0.40 and 1.71 for predicting no change", "least_change_taken_as_resolved": "0.8 eV"}}, "failed": {"a barrier's change between two metals on one substrate": "an error of 0.44 eV, against a bar of 0.40 and 0.38 for predicting no change", "work of separation": "an error in a change of 1.04 J/m², against a bar of 0.45 and 0.54 for predicting no change"}}, "known_limit": "Against measurements of liquid metals on crystals with a gap, this method's works of separation did worse than predicting no change. They are those of ideal, clean faces, and can be many times the measured ones, above all on diamond, SiC and nitrides.", "warnings": ["Under this face, AlInN₂'s ordered cell has planes with unlike shares of In and Al, where a random alloy's are alike. So its bare levels and the values belong to this ordering and ending, and needn't be the alloy's.", "AlInN₂ is a small ordered cell, which stands for a crystal whose mixed atoms are usually disordered. Its gap and band edges may differ from a random one's by a few tenths of an eV.", "Nothing tests how far the two crystals would react in time, or whether this interface could be grown. Other faces, endings or oxygen contents can give very different values."], "caution": "Some of these results are doubtful; see the notes after them.", "substrate": {"formula": "AlInN2", "space_group": "Pmc2_1", "lattice_lengths_A": [3.288, 5.762, 5.368], "face": "(010)", "cells_in_the_ending": 1, "outer_planes_before_relaxing": "InN, AlN at 1.0 Å, AlN at 2.7 Å", "on_the_relaxed_bare_face": "each element's outermost atom lies at a depth of 0.0 Å for N, 0.1 Å for In and 0.8 Å for Al", "hse06_gap_eV": 2.51, "r2scan_rvv10_gap_without_spin_orbit_coupling_eV": 1.75, "spin_orbit_coupling_included": true, "bare_ionisation_energy_eV": 6.04, "bare_electron_affinity_eV": 3.53}, "film": {"formula": "Ta2N", "space_group": "P-31m", "lattice_lengths_A": [5.279, 5.279, 4.923], "face": "(10-10)", "cells_in_the_ending": 1, "outer_planes_before_relaxing": "Ta₂N, Ta₂N at 1.5 Å", "on_the_relaxed_bare_face": "each element's outermost atom lies at a depth of 0.0 Å for N and 0.1 Å for Ta", "note": "The lattice lengths are the unstrained crystal's, and the bare levels the strained film's.", "bare_work_function_eV": 4.26}, "fit": "2 cells of Ta₂N(10-10) on 3 of AlInN₂(010), with [1-210] along [001], in 53.0 Å² and 150 atoms; the film is strained by +1.7% and +0.2% in the plane and −0.7% along its normal", "values": {"electron_barrier_eV": -0.02, "hole_barrier_eV": 2.53, "work_of_separation_J_per_m2": 3.18, "shortest_distance_across_A": 1.99, "interface_dipole_eV": 0.75}, "standard_errors": {"electron_barrier_eV": 0.2, "hole_barrier_eV": 0.2, "interface_dipole_eV": 0.2}, "definitions": {"electron_barrier_eV": "The substrate's conduction edge less the Fermi level.", "hole_barrier_eV": "The Fermi level less the substrate's valence edge.", "work_of_separation_J_per_m2": "The energy to part the interface into two relaxed slabs, with the film still strained.", "shortest_distance_across_A": "The shortest distance between an atom of the substrate and one of the film.", "interface_dipole_eV": "How far joining raises the film's levels against the substrate's, from where a common vacuum level puts them.", "standard_errors": "Rough allowances for tied endings, a field in a slab, charge in r²SCAN's bands or a semimetal's gap on the k-mesh. They aren't statistical, and leave out the method's own error."}, "search": ["the learned potential PET-MAD, with D3's dispersion, relaxed 32 placings, and has a work of separation of 3.32 J/m² for this one", "AlInN₂ ends, before relaxing and in one cell of its face, in InN, AlN at 1.0 Å, AlN at 2.7 Å", "Ta₂N ends, before relaxing and in one cell of its face, in Ta₂N, Ta₂N at 1.5 Å", "AlInN₂'s indices are on its ordered cell's axes, and its (010) is the (10-10) face of its parent wurtzite"], "other_endings": [], "bonding": "shortest distance across 1.99 Å (Ta–N, the film's atom first); contacts within 1.17 times their covalent radii and 0.7 Å of both atoms' shortest: Ta–N 9.4 per nm² at 1.99–2.55 Å, N–In 3.8 per nm² at 2.21–2.39 Å, Ta–In 5.7 per nm² at 2.79–3.08 Å, Ta–Al 1.9 per nm² at 3.05 Å", "structure": {"cell_A": [[0.0, 5.368, 0.0], [-9.864, 0.0, 0.0], [0.0, 0.0, 48.0]], "symbols": "In N Al N N Al N In In N Al N N Al N In In N Al N N Al N In In N Al N N Al N In In N Al N N Al N In In N Al N N Al N In In N Al N N Al N In In N Al N N Al N In In N Al N N Al N In In N Al N N Al N In In N Al N N Al N In In N Al N N Al N In Ta Ta N Ta Ta N Ta Ta N Ta Ta N Ta Ta N Ta Ta N Ta Ta N Ta Ta N Ta Ta N Ta Ta N Ta Ta N Ta Ta N Ta Ta N Ta Ta N Ta Ta N Ta Ta N Ta Ta N Ta Ta N", "substrate_atoms": 96, "positions_from_the_learned_potential_A": [[-6.58, 5.17, 6.73], [-6.58, 3.13, 6.57], [-4.93, 2.66, 7.36], [-4.93, 0.78, 7.6], [-4.93, 3.48, 9.12], [-4.93, 5.35, 9.34], [-6.58, 0.51, 10.15], [-6.58, 2.69, 10.22], [-6.58, 5.36, 12.25], [-6.58, 3.18, 12.33], [-4.93, 2.67, 13.19], [-4.93, 0.8, 13.34], [-4.93, 3.48, 14.89], [-4.93, 5.36, 15.04], [-6.58, 0.5, 15.9], [-6.58, 2.68, 15.98], [-6.58, 5.36, 18.01], [-6.58, 3.18, 18.09], [-4.93, 2.67, 18.95], [-4.93, 0.8, 19.1], [-4.93, 3.48, 20.65], [-4.93, 5.36, 20.8], [-6.58, 0.5, 21.66], [-6.58, 2.68, 21.74], [-6.58, 5.35, 23.74], [-6.6, 3.17, 23.85], [-4.96, 2.62, 24.63], [-4.93, 0.74, 24.9], [-4.95, 3.38, 26.31], [-4.93, 5.21, 26.54], [-6.46, 0.3, 27.68], [-6.52, 2.58, 27.56], [-3.29, 5.17, 6.73], [-3.29, 3.13, 6.57], [-1.64, 2.66, 7.36], [-1.65, 0.78, 7.6], [-1.65, 3.48, 9.12], [-1.64, 5.35, 9.34], [-3.29, 0.51, 10.15], [-3.29, 2.69, 10.22], [-3.29, 5.36, 12.25], [-3.29, 3.18, 12.33], [-1.64, 2.67, 13.19], [-1.64, 0.8, 13.34], [-1.64, 3.48, 14.89], [-1.64, 5.36, 15.04], [-3.29, 0.5, 15.9], [-3.29, 2.68, 15.98], [-3.29, 5.36, 18.01], [-3.29, 3.18, 18.09], [-1.64, 2.67, 18.95], [-1.64, 0.8, 19.1], [-1.64, 3.48, 20.65], [-1.64, 5.36, 20.8], [-3.29, 0.5, 21.66], [-3.29, 2.68, 21.74], [-3.3, 5.35, 23.74], [-3.29, 3.17, 23.84], [-1.61, 2.7, 24.64], [-1.67, 0.83, 24.85], [-1.64, 3.56, 26.32], [-1.66, 0.05, 26.52], [-3.33, 0.32, 27.57], [-3.26, 2.53, 27.19], [-0.0, 5.17, 6.73], [-0.0, 3.13, 6.57], [-8.22, 2.66, 7.36], [-8.22, 0.78, 7.6], [-8.22, 3.48, 9.12], [-8.22, 5.35, 9.34], [-0.0, 0.51, 10.15], [-0.0, 2.69, 10.22], [0.0, 5.36, 12.25], [0.0, 3.18, 12.33], [-8.22, 2.67, 13.19], [-8.22, 0.8, 13.34], [-8.22, 3.48, 14.89], [-8.22, 5.36, 15.04], [0.0, 0.5, 15.9], [0.0, 2.68, 15.98], [0.0, 5.36, 18.01], [0.0, 3.18, 18.09], [-8.22, 2.67, 18.95], [-8.22, 0.8, 19.1], [-8.22, 3.48, 20.65], [-8.22, 5.36, 20.8], [0.0, 0.5, 21.66], [0.0, 2.68, 21.74], [-9.84, 0.02, 23.77], [-9.83, 3.21, 23.85], [-8.22, 2.69, 24.75], [-8.18, 0.8, 24.91], [-8.21, 3.51, 26.48], [-8.18, 0.02, 26.59], [-0.03, 0.66, 27.41], [-0.09, 3.12, 27.71], [-2.57, 4.43, 41.29], [-4.61, 0.97, 41.28], [-3.59, 2.7, 41.43], [-4.86, 3.62, 39.92], [-2.32, 1.78, 39.93], [-1.12, 0.01, 40.01], [-4.84, 0.89, 38.4], [-2.35, 4.51, 38.4], [-3.59, 2.7, 38.42], [-2.35, 1.82, 36.89], [-4.83, 3.59, 36.89], [-3.59, 0.02, 36.88], [-4.84, 0.92, 35.38], [-2.34, 4.48, 35.38], [-1.12, 2.7, 35.38], [-4.84, 3.58, 33.85], [-2.34, 1.81, 33.86], [-3.59, 0.01, 33.87], [-2.34, 4.49, 32.36], [-4.8, 0.9, 32.33], [-3.59, 2.7, 32.33], [-4.86, 3.61, 30.79], [-2.29, 1.81, 30.85], [-1.12, 0.01, 30.79], [-4.71, 0.93, 29.37], [-2.57, 4.56, 29.46], [-3.54, 2.71, 29.36], [-7.51, 4.43, 41.29], [-9.54, 0.97, 41.28], [-8.53, 2.7, 41.43], [-9.79, 3.62, 39.92], [-7.26, 1.78, 39.93], [-6.06, 0.01, 40.01], [-9.77, 0.89, 38.4], [-7.28, 4.51, 38.4], [-8.52, 2.7, 38.42], [-7.29, 1.82, 36.89], [-9.76, 3.59, 36.89], [-8.52, 0.02, 36.88], [-9.78, 0.92, 35.38], [-7.28, 4.48, 35.38], [-6.06, 2.7, 35.38], [-9.76, 3.59, 33.87], [-7.3, 1.81, 33.88], [-8.53, 0.01, 33.88], [-7.27, 4.51, 32.37], [-9.79, 0.91, 32.39], [-8.55, 2.72, 32.35], [-9.81, 3.57, 30.79], [-7.23, 1.83, 30.92], [-6.04, 0.05, 30.79], [-9.58, 0.8, 29.37], [-7.36, 4.51, 29.43], [-8.42, 2.61, 29.44]], "relaxed_positions_A": [[-6.58, 5.17, 6.73], [-6.58, 3.13, 6.57], [-4.93, 2.66, 7.36], [-4.93, 0.78, 7.6], [-4.93, 3.48, 9.12], [-4.93, 5.35, 9.34], [-6.58, 0.51, 10.15], [-6.58, 2.69, 10.22], [-6.58, 5.36, 12.25], [-6.58, 3.18, 12.33], [-4.93, 2.67, 13.19], [-4.93, 0.8, 13.34], [-4.93, 3.48, 14.89], [-4.93, 5.36, 15.04], [-6.58, 0.5, 15.9], [-6.58, 2.68, 15.98], [-6.58, 5.36, 18.01], [-6.58, 3.18, 18.09], [-4.93, 2.67, 18.95], [-4.93, 0.8, 19.1], [-4.93, 3.48, 20.65], [-4.93, 5.36, 20.8], [-6.58, 0.5, 21.66], [-6.58, 2.68, 21.74], [-6.58, 5.35, 23.77], [-6.61, 3.18, 23.84], [-4.96, 2.64, 24.64], [-4.94, 0.77, 24.9], [-4.94, 3.42, 26.29], [-4.94, 5.24, 26.57], [-6.48, 0.31, 27.67], [-6.51, 2.61, 27.56], [-3.29, 5.17, 6.73], [-3.29, 3.13, 6.57], [-1.64, 2.66, 7.36], [-1.65, 0.78, 7.6], [-1.65, 3.48, 9.12], [-1.64, 5.35, 9.34], [-3.29, 0.51, 10.15], [-3.29, 2.69, 10.22], [-3.29, 5.36, 12.25], [-3.29, 3.18, 12.33], [-1.64, 2.67, 13.19], [-1.64, 0.8, 13.34], [-1.64, 3.48, 14.89], [-1.64, 5.36, 15.04], [-3.29, 0.5, 15.9], [-3.29, 2.68, 15.98], [-3.29, 5.36, 18.01], [-3.29, 3.18, 18.09], [-1.64, 2.67, 18.95], [-1.64, 0.8, 19.1], [-1.64, 3.48, 20.65], [-1.64, 5.36, 20.8], [-3.29, 0.5, 21.66], [-3.29, 2.68, 21.74], [-3.29, 5.35, 23.77], [-3.29, 3.17, 23.82], [-1.62, 2.7, 24.66], [-1.67, 0.84, 24.87], [-1.67, 3.58, 26.3], [-1.67, 0.07, 26.58], [-3.33, 0.37, 27.57], [-3.27, 2.58, 27.25], [-0.0, 5.17, 6.73], [-0.0, 3.13, 6.57], [-8.22, 2.66, 7.36], [-8.22, 0.78, 7.6], [-8.22, 3.48, 9.12], [-8.22, 5.35, 9.34], [-0.0, 0.51, 10.15], [-0.0, 2.69, 10.22], [0.0, 5.36, 12.25], [0.0, 3.18, 12.33], [-8.22, 2.67, 13.19], [-8.22, 0.8, 13.34], [-8.22, 3.48, 14.89], [-8.22, 5.36, 15.04], [0.0, 0.5, 15.9], [0.0, 2.68, 15.98], [0.0, 5.36, 18.01], [0.0, 3.18, 18.09], [-8.22, 2.67, 18.95], [-8.22, 0.8, 19.1], [-8.22, 3.48, 20.65], [-8.22, 5.36, 20.8], [0.0, 0.5, 21.66], [0.0, 2.68, 21.74], [-9.85, 0.03, 23.8], [-9.84, 3.21, 23.84], [-8.24, 2.7, 24.78], [-8.18, 0.82, 24.91], [-8.25, 3.52, 26.49], [-8.17, 0.04, 26.62], [0.01, 0.69, 27.4], [-0.14, 3.23, 27.78], [-2.58, 4.44, 41.33], [-4.62, 0.98, 41.33], [-3.6, 2.71, 41.47], [-4.87, 3.63, 39.97], [-2.33, 1.79, 39.98], [-1.13, 0.03, 40.05], [-4.84, 0.9, 38.45], [-2.35, 4.52, 38.45], [-3.6, 2.71, 38.47], [-2.36, 1.83, 36.94], [-4.84, 3.6, 36.94], [-3.6, 0.03, 36.93], [-4.85, 0.93, 35.43], [-2.35, 4.5, 35.43], [-1.13, 2.71, 35.42], [-4.86, 3.61, 33.89], [-2.36, 1.83, 33.92], [-3.62, 0.03, 33.91], [-2.35, 4.52, 32.41], [-4.82, 0.91, 32.34], [-3.61, 2.73, 32.39], [-4.85, 3.64, 30.84], [-2.29, 1.86, 30.89], [-1.12, 0.04, 30.84], [-4.73, 1.0, 29.39], [-2.56, 4.62, 29.52], [-3.54, 2.75, 29.43], [-7.51, 4.44, 41.33], [-9.55, 0.98, 41.33], [-8.53, 2.71, 41.47], [-9.8, 3.63, 39.97], [-7.26, 1.79, 39.98], [-6.06, 0.03, 40.05], [-9.78, 0.9, 38.45], [-7.29, 4.52, 38.45], [-8.53, 2.71, 38.47], [-7.29, 1.83, 36.94], [-9.77, 3.6, 36.94], [-8.53, 0.03, 36.93], [-9.78, 0.93, 35.43], [-7.28, 4.5, 35.43], [-6.06, 2.71, 35.42], [-9.77, 3.6, 33.91], [-7.29, 1.83, 33.93], [-8.53, 0.03, 33.92], [-7.28, 4.53, 32.39], [-9.78, 0.9, 32.4], [-8.55, 2.72, 32.4], [-9.83, 3.58, 30.83], [-7.25, 1.87, 30.93], [-6.06, 0.09, 30.8], [-9.61, 0.83, 29.37], [-7.35, 4.5, 29.44], [-8.46, 2.67, 29.51]], "largest_force_eV_per_A": 0.015}, "notes_on_the_results": {"warnings": ["The Fermi level has reached r²SCAN's own conduction band, whose carriers hold it back, so the barriers are less sure. The edges are read just behind the relaxed atoms.", "A negative barrier's size isn't reliable, since the edges were corrected after the charge had settled, and the k-mesh misses the band's extremum. It means that there is little or no barrier, and that the other is about the gap."]}, "run_times": ["structure search with the learned potential PET-MAD and D3 (150 atoms): 354 s on 16 vCPUs (AMD EPYC).", "r²SCAN+rVV10 potentials and edges of a bulk crystal in our DFT code (8 atoms): 5 s on 16 vCPUs (AMD EPYC).", "HSE06 band edges of a bulk crystal in our DFT code (8 atoms): 9 s on 16 vCPUs (AMD EPYC).", "r²SCAN+rVV10 relaxation of a slab in our DFT code, 3 runs (54 to 150 atoms): 85 to 767 s each on 16 vCPUs (Intel Xeon).", "r²SCAN+rVV10 single point of a slab in our DFT code, 3 runs (54 to 150 atoms): 55 to 430 s each on 16 vCPUs (Intel Xeon)."]}